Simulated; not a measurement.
{"series": "Reactions with AlI3 in the gas: exchange of ligands, by its Al–I, at a precursor's acac", "what_changes": "the precursor, which may be a fragment of one or the product of its earlier exchanges, and may never have been made", "about": "These values are gathered from the members' own records, and the series may have further members that aren't given here. A pair of members is compared in the methods that have both. The methods disagree on it if two put it in opposite orders, each by more than any stated margin, and it's otherwise too close to tell if one is within that margin. Signs are counted likewise. A percentage is null where the mean size is within the margin. Agreement between methods doesn't show that they're right.", "quantities": [{"quantity": "the reaction's enthalpy at 298 K, in kJ/mol", "methods_and_checks": ["Single points in def2-TZVPD in PySCF, on ωB97X-D3(BJ) structures (or in a few cases ωB97X-V's) that the learned potential OrbMol-v2 proposed, with harmonic thermal terms. Each is one reaction of free molecules in the gas, which was listed by rule, and the pair may react faster in another way. Against measurements on small molecules, ωB97M-V missed three of our five marks. Its reaction enthalpies are off by 7 kJ/mol on average (8%) in 27 cases with no transition metal, which passed, and by 20 (24%) in 14 with one, which missed. Its 16 rates of abstraction are off threefold on average, which passed. Its 12 other rates are off twentyfold, and their changes between like cases by 106%, which missed. The worst are its only two of transition metals: Ti(NMe2)4 with NH3 is ten million times too slow, for no known reason, and Fe(CO)4 with H2, which changes spin, 20,000 times too fast. Its 20 activation energies are off by 7 kJ/mol (42%), which missed. In that order CCSD(T), which lacks that Ti case, is off by 6%, 16%, elevenfold, eightfold and 21%. Four more cases have no calculated rate. Nearly all the rates are of silanes and germanes, and none is of Mo, W, Ru, Rh or Ir, nor of an exchange between centres, a silylation, an addition to an oxo or a transfer of O."], "members": [{"member": "Co(acac)2 + AlI3 → Co(acac)I + Al(acac)I2 (acac is acetylacetonate, C5H7O2) (Co(acac)2 as a quartet) (Co(acac)I as a quartet)", "ωB97M-V": -121.2, "PW6B95-D3(BJ)": -115.5, "PBE0-D3(BJ)": -113.7, "r²SCAN-D4": -120.5}, {"member": "Cu(acac)2 + AlI3 → Cu(acac)I + Al(acac)I2 (acac is acetylacetonate, C5H7O2)", "ωB97M-V": -144.5, "PW6B95-D3(BJ)": -145.5, "PBE0-D3(BJ)": -144.5, "r²SCAN-D4": -151.3}, {"member": "Ir(acac)(CO)2 + AlI3 → IrI(CO)2 + Al(acac)I2 (acac is acetylacetonate, C5H7O2)", "note": "Its own record has doubts.", "ωB97M-V": -72.6, "PW6B95-D3(BJ)": -74.6, "PBE0-D3(BJ)": -71.8, "r²SCAN-D4": -73.3}, {"member": "Ir(acac)(cod) + AlI3 → Ir(cod)I + Al(acac)I2 (acac is acetylacetonate, C5H7O2) (cod is 1,5-cyclooctadiene, C8H12)", "note": "Its own record has doubts.", "ωB97M-V": -93.1, "PW6B95-D3(BJ)": -99.1, "PBE0-D3(BJ)": -96.2, "r²SCAN-D4": -93.8}, {"member": "Ni(acac)2 + AlI3 → Ni(acac)I + Al(acac)I2 (acac is acetylacetonate, C5H7O2) (Ni(acac)2 as a triplet) (Ni(acac)I as a triplet)", "note": "Its own record has doubts.", "ωB97M-V": -129.5, "PW6B95-D3(BJ)": -127.0, "PBE0-D3(BJ)": -125.0, "r²SCAN-D4": -130.6}, {"member": "Pt(acac)2 + AlI3 → Pt(acac)I + Al(acac)I2 (acac is acetylacetonate, C5H7O2)", "note": "Its own record has doubts.", "ωB97M-V": -68.9, "PBE0-D3(BJ)": -55.0, "r²SCAN-D4": -41.5}, {"member": "Rh(acac)(cod) + AlI3 → Rh(cod)I + Al(acac)I2 (acac is acetylacetonate, C5H7O2) (cod is 1,5-cyclooctadiene, C8H12)", "note": "Its own record has doubts.", "ωB97M-V": -111.6, "PW6B95-D3(BJ)": -116.5, "PBE0-D3(BJ)": -114.5, "r²SCAN-D4": -108.2}], "agreement": {"margin": 4.0, "all methods": {"on_each_member's_sign": {"agree": 7, "disagree": 0}, "on_each_pair's_order": {"agree": 19, "disagree": 0, "too_close_to_tell": 2}}, "PBE0-D3(BJ) against ωB97M-V": {"on_each_member's_sign": {"agree": 7, "disagree": 0}, "on_each_pair's_order": {"agree": 19, "disagree": 0, "too_close_to_tell": 2}, "mean_difference": 2.96, "mean_absolute_difference_as_percent_of_the_mean_size": 4.4, "mean_absolute_difference_in_changes_between_members_as_percent_of_their_mean_size": 20.7}, "r²SCAN-D4 against ωB97M-V": {"on_each_member's_sign": {"agree": 7, "disagree": 0}, "on_each_pair's_order": {"agree": 20, "disagree": 0, "too_close_to_tell": 1}, "mean_difference": 3.17, "mean_absolute_difference_as_percent_of_the_mean_size": 5.5, "mean_absolute_difference_in_changes_between_members_as_percent_of_their_mean_size": 30.6}, "PW6B95-D3(BJ) against ωB97M-V": {"on_each_member's_sign": {"agree": 6, "disagree": 0}, "on_each_pair's_order": {"agree": 14, "disagree": 0, "too_close_to_tell": 1}, "mean_difference": -0.95, "mean_absolute_difference_as_percent_of_the_mean_size": 3.3, "mean_absolute_difference_in_changes_between_members_as_percent_of_their_mean_size": 17.1}}}, {"quantity": "the enthalpy of the fastest path's highest saddle over the free reactants at 298 K, in kJ/mol", "methods_and_checks": ["Single points in def2-TZVPD in PySCF, on ωB97X-D3(BJ) structures (or in a few cases ωB97X-V's) that the learned potential OrbMol-v2 proposed, with harmonic thermal terms. Each is one reaction of free molecules in the gas, which was listed by rule, and the pair may react faster in another way. Against measurements on small molecules, ωB97M-V missed three of our five marks. Its reaction enthalpies are off by 7 kJ/mol on average (8%) in 27 cases with no transition metal, which passed, and by 20 (24%) in 14 with one, which missed. Its 16 rates of abstraction are off threefold on average, which passed. Its 12 other rates are off twentyfold, and their changes between like cases by 106%, which missed. The worst are its only two of transition metals: Ti(NMe2)4 with NH3 is ten million times too slow, for no known reason, and Fe(CO)4 with H2, which changes spin, 20,000 times too fast. Its 20 activation energies are off by 7 kJ/mol (42%), which missed. In that order CCSD(T), which lacks that Ti case, is off by 6%, 16%, elevenfold, eightfold and 21%. Four more cases have no calculated rate. Nearly all the rates are of silanes and germanes, and none is of Mo, W, Ru, Rh or Ir, nor of an exchange between centres, a silylation, an addition to an oxo or a transfer of O."], "members": [{"member": "Ir(acac)(CO)2 + AlI3 → IrI(CO)2 + Al(acac)I2 (acac is acetylacetonate, C5H7O2)", "note": "Its own record has doubts.", "ωB97M-V": -94.4, "PW6B95-D3(BJ)": -86.5, "PBE0-D3(BJ)": -84.8, "r²SCAN-D4": -74.2}, {"member": "Ir(acac)(cod) + AlI3 → Ir(cod)I + Al(acac)I2 (acac is acetylacetonate, C5H7O2) (cod is 1,5-cyclooctadiene, C8H12)", "note": "Its own record has doubts.", "ωB97M-V": -76.5, "PW6B95-D3(BJ)": -79.4, "PBE0-D3(BJ)": -75.0, "r²SCAN-D4": -61.1}, {"member": "Pt(acac)2 + AlI3 → Pt(acac)I + Al(acac)I2 (acac is acetylacetonate, C5H7O2)", "note": "Its own record has doubts.", "ωB97M-V": -65.1, "PBE0-D3(BJ)": -56.8, "r²SCAN-D4": -48.8}], "agreement": {"margin": 4.0, "all methods": {"on_each_member's_sign": {"agree": 3, "disagree": 0}, "on_each_pair's_order": {"agree": 3, "disagree": 0}}, "PBE0-D3(BJ) against ωB97M-V": {"on_each_member's_sign": {"agree": 3, "disagree": 0}, "on_each_pair's_order": {"agree": 3, "disagree": 0}, "mean_difference": 6.47, "mean_absolute_difference_as_percent_of_the_mean_size": 8.2, "mean_absolute_difference_in_changes_between_members_as_percent_of_their_mean_size": 27.6}, "r²SCAN-D4 against ωB97M-V": {"on_each_member's_sign": {"agree": 3, "disagree": 0}, "on_each_pair's_order": {"agree": 3, "disagree": 0}, "mean_difference": 17.3, "mean_absolute_difference_as_percent_of_the_mean_size": 22.0, "mean_absolute_difference_in_changes_between_members_as_percent_of_their_mean_size": 16.4}, "PW6B95-D3(BJ) against ωB97M-V": {"on_each_member's_sign": {"agree": 2, "disagree": 0}, "on_each_pair's_order": {"agree": 1, "disagree": 0}, "mean_difference": 2.5, "mean_absolute_difference_as_percent_of_the_mean_size": 6.3, "mean_absolute_difference_in_changes_between_members_as_percent_of_their_mean_size": 60.3}}}]}